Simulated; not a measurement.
{"formula": "Ba6Sc2W3O18", "space_group": "R-3m", "property": "band gap", "method": {"name": "HSE06, without phonons or spin–orbit coupling, but for the values that name the coupling", "program": "dft"}, "notes": ["The change that spin–orbit coupling makes to the gap is from HSE06 made self-consistent with it.", "Coordinates of k are in the reciprocal axes of the conventional cell."], "structure": {"cell": {"a": 5.783, "c": 42.247}, "sites": [["Ba", "6c", 0, 0, 0.0858], ["Ba", "6c", 0, 0, 0.1883], ["Ba", "6c", 0, 0, 0.3627], ["Sc", "6c", 0, 0, 0.2752], ["W", "3a", 0, 0, 0], ["W", "6c", 0, 0, 0.4477], ["O", "18h", 0.1581, 0.8419, 0.9738], ["O", "18h", 0.1593, 0.8407, 0.4169], ["O", "18h", 0.1588, 0.8412, 0.5309]], "relaxed_in": "r²SCAN", "starting_structure": "a guess, made by putting other elements into another crystal's structure, and relaxing or resizing it with learned potentials"}, "values": {"band_gap_eV": 4.11, "gap_type": "indirect, but nearly direct", "valence_top_at": "Γ", "conduction_bottom_at": "zone-boundary point k = (0.5, 0, 0.5)", "least_direct_gap_eV": 4.13, "least_direct_gap_at": "Γ", "band_gap_with_spin_orbit_eV": 4.04, "gap_type_with_spin_orbit": "direct, or nearly so", "least_direct_gap_with_spin_orbit_eV": 4.04}, "ground_state": {"method": "r²SCAN", "program": "dft", "energy_above_hull_meV_per_atom": 0, "band_gap_eV": 3.14, "band_gap_with_spin_orbit_eV": 3.06, "magnetic_order": "none"}, "notes_on_the_results": {"on_the_method": {"known_error": "In our tests on 35 oxides of early transition metals to which it gave over 4 eV, HSE06's gap was always wider than the measured one, mostly an edge of absorption, by 1.0 eV on average."}}, "run_times": {"this_property": ["HSE06 single point with band energies, 2 runs (29 atoms, 16 k-points): 43 s (bands at 1 k-point) and 50 s (bands at 7 k-points) on 16 vCPUs (AMD EPYC).", "HSE06+SOC single point with band energies (29 atoms, 16 k-points, bands at 1 k-point): 2.4 min on 32 vCPUs (AMD EPYC).", "Together these used 1.7 vCPU-hours."]}}